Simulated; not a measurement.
{"series": "Reactions of Cu(Me-amd) in the gas: exchange at Cu–Me-amd", "what_changes": "the other molecule", "about": "These values are gathered from the members' own records, and the series may have further members that aren't given here. A pair of members is compared in the methods that have both. The methods disagree on it if two put it in opposite orders, each by more than any stated margin, and it's otherwise too close to tell if one is within that margin. Signs are counted likewise. A percentage is null where the mean size is within the margin. Agreement between methods doesn't show that they're right.", "quantities": [{"quantity": "the reaction's enthalpy at 298 K, in kJ/mol", "methods_and_checks": ["Single points in def2-TZVPD in PySCF, on ωB97X-D3(BJ) structures (or in a few cases ωB97X-V's) that the learned potential OrbMol-v2 proposed, with harmonic thermal terms. Each is one reaction of free molecules in the gas, which was listed by rule, and the pair may react faster in another way. Against measurements on small molecules, ωB97M-V missed three of our five marks. Its reaction enthalpies are off by 7 kJ/mol on average (8%) in 27 cases with no transition metal, which passed, and by 20 (24%) in 14 with one, which missed. Its 16 rates of abstraction are off threefold on average, which passed. Its 12 other rates are off twentyfold, and their changes between like cases by 106%, which missed. The worst are its only two of transition metals: Ti(NMe2)4 with NH3 is ten million times too slow, for no known reason, and Fe(CO)4 with H2, which changes spin, 20,000 times too fast. Its 20 activation energies are off by 7 kJ/mol (42%), which missed. In that order CCSD(T), which lacks that Ti case, is off by 6%, 16%, elevenfold, eightfold and 21%. Four more cases have no calculated rate. Nearly all the rates are of silanes and germanes, and none is of Mo, W, Ru, Rh or Ir, nor of an exchange between centres, a silylation, an addition to an oxo or a transfer of O."], "members": [{"member": "Cu(Me-amd) + Al(CH3)3 → Cu(CH3) + Al(Me-amd)(CH3)2 (Me-amd is N,N'-dimethylacetamidinate, C4H9N2)", "note": "Its own record has doubts.", "ωB97M-V": -121.9, "PW6B95-D3(BJ)": -128.8, "PBE0-D3(BJ)": -128.3, "r²SCAN-D4": -134.7}, {"member": "Cu(Me-amd) + AlCl3 → CuCl + Al(Me-amd)Cl2 (Me-amd is N,N'-dimethylacetamidinate, C4H9N2)", "note": "Its own record has doubts.", "ωB97M-V": -145.9, "PW6B95-D3(BJ)": -146.0, "PBE0-D3(BJ)": -147.6, "r²SCAN-D4": -136.7}, {"member": "Cu(Me-amd) + AlH3 → CuH + AlH2(Me-amd) (Me-amd is N,N'-dimethylacetamidinate, C4H9N2)", "note": "Its own record has doubts.", "ωB97M-V": -151.7, "PW6B95-D3(BJ)": -154.7, "PBE0-D3(BJ)": -156.5, "r²SCAN-D4": -159.1}, {"member": "Cu(Me-amd) + BH3 → CuH + BH2N(C(CH3)(NCH3))(CH3) (Me-amd is N,N'-dimethylacetamidinate, C4H9N2)", "note": "Its own record has doubts.", "ωB97M-V": -98.0, "PW6B95-D3(BJ)": -109.1, "PBE0-D3(BJ)": -114.6, "r²SCAN-D4": -105.7}, {"member": "Cu(Me-amd) + CH3OH → Cu(CH3O) + HMe-amd (Me-amd is N,N'-dimethylacetamidinate, C4H9N2)", "note": "Its own record has doubts.", "ωB97M-V": 53.2, "PW6B95-D3(BJ)": 54.9, "PBE0-D3(BJ)": 53.5, "r²SCAN-D4": 47.1}, {"member": "Cu(Me-amd) + HCOOH → Cu(HCOO) + HMe-amd (Me-amd is N,N'-dimethylacetamidinate, C4H9N2)", "note": "Its own record has doubts.", "ωB97M-V": -36.3, "PW6B95-D3(BJ)": -33.6, "PBE0-D3(BJ)": -29.5, "r²SCAN-D4": -25.9}, {"member": "Cu(Me-amd) + HCl → CuCl + HMe-amd (Me-amd is N,N'-dimethylacetamidinate, C4H9N2)", "note": "Its own record has doubts.", "ωB97M-V": -78.0, "PW6B95-D3(BJ)": -75.6, "PBE0-D3(BJ)": -77.2, "r²SCAN-D4": -68.0}, {"member": "Cu(Me-amd) + HI → CuI + HMe-amd (Me-amd is N,N'-dimethylacetamidinate, C4H9N2)", "note": "Its own record has doubts.", "ωB97M-V": -119.0, "PW6B95-D3(BJ)": -120.8, "PBE0-D3(BJ)": -122.9, "r²SCAN-D4": -109.6}, {"member": "Cu(Me-amd) + N2H4 → Cu(NH2NH) + HMe-amd (Me-amd is N,N'-dimethylacetamidinate, C4H9N2)", "note": "Its own record has doubts.", "ωB97M-V": 70.1, "PW6B95-D3(BJ)": 65.0, "PBE0-D3(BJ)": 61.5, "r²SCAN-D4": 47.8}, {"member": "Cu(Me-amd) + Si2H6 → Cu(SiH3) + SiH3N(C(CH3)(NCH3))(CH3) (Me-amd is N,N'-dimethylacetamidinate, C4H9N2)", "ωB97M-V": -66.3, "PW6B95-D3(BJ)": -65.8, "PBE0-D3(BJ)": -61.6, "r²SCAN-D4": -62.4}, {"member": "Cu(Me-amd) + Si2H6 → CuH + CH3NC(CH3)N(CH3)SiH2SiH3 (Me-amd is N,N'-dimethylacetamidinate, C4H9N2)", "note": "Its own record has doubts.", "ωB97M-V": -13.9, "PW6B95-D3(BJ)": -11.4, "PBE0-D3(BJ)": -13.0, "r²SCAN-D4": -8.6}, {"member": "Cu(Me-amd) + SiH2Cl2 → CuCl + SiH2ClN(C(CH3)(NCH3))(CH3) (Me-amd is N,N'-dimethylacetamidinate, C4H9N2)", "note": "Its own record has doubts.", "ωB97M-V": -63.4, "PW6B95-D3(BJ)": -65.0, "PBE0-D3(BJ)": -65.7, "r²SCAN-D4": -51.7}, {"member": "Cu(Me-amd) + SiH3N(CH3)2 → Cu(N(CH3)2) + SiH3N(C(CH3)(NCH3))(CH3) (Me-amd is N,N'-dimethylacetamidinate, C4H9N2)", "note": "Its own record has doubts.", "ωB97M-V": 73.2, "PW6B95-D3(BJ)": 69.8, "PBE0-D3(BJ)": 67.3, "r²SCAN-D4": 60.3}, {"member": "Cu(Me-amd) + SiH4 → Cu(SiH3) + HMe-amd (Me-amd is N,N'-dimethylacetamidinate, C4H9N2)", "note": "Its own record has doubts.", "ωB97M-V": -12.3, "PW6B95-D3(BJ)": -18.1, "PBE0-D3(BJ)": -24.2, "r²SCAN-D4": -19.0}, {"member": "Cu(Me-amd) + Zn(C2H5)2 → Cu(C2H5) + Zn(Me-amd)(C2H5) (Me-amd is N,N'-dimethylacetamidinate, C4H9N2)", "note": "Its own record has doubts.", "ωB97M-V": -28.5, "PW6B95-D3(BJ)": -35.3, "PBE0-D3(BJ)": -35.8, "r²SCAN-D4": -44.6}], "agreement": {"margin": 4.0, "all methods": {"on_each_member's_sign": {"agree": 15, "disagree": 0}, "on_each_pair's_order": {"agree": 97, "disagree": 2, "too_close_to_tell": 6}}, "PW6B95-D3(BJ) against ωB97M-V": {"on_each_member's_sign": {"agree": 15, "disagree": 0}, "on_each_pair's_order": {"agree": 100, "disagree": 0, "too_close_to_tell": 5}, "mean_difference": -2.39, "mean_absolute_difference_as_percent_of_the_mean_size": 4.9, "mean_absolute_difference_in_changes_between_members_as_percent_of_their_mean_size": 5.6}, "PBE0-D3(BJ) against ωB97M-V": {"on_each_member's_sign": {"agree": 15, "disagree": 0}, "on_each_pair's_order": {"agree": 100, "disagree": 1, "too_close_to_tell": 4}, "mean_difference": -3.73, "mean_absolute_difference_as_percent_of_the_mean_size": 7.3, "mean_absolute_difference_in_changes_between_members_as_percent_of_their_mean_size": 8.2}, "r²SCAN-D4 against ωB97M-V": {"on_each_member's_sign": {"agree": 15, "disagree": 0}, "on_each_pair's_order": {"agree": 97, "disagree": 1, "too_close_to_tell": 7}, "mean_difference": -2.14, "mean_absolute_difference_as_percent_of_the_mean_size": 13.4, "mean_absolute_difference_in_changes_between_members_as_percent_of_their_mean_size": 15.1}}}, {"quantity": "the enthalpy of the fastest path's highest saddle over the free reactants at 298 K, in kJ/mol", "methods_and_checks": ["Single points in def2-TZVPD in PySCF, on ωB97X-D3(BJ) structures (or in a few cases ωB97X-V's) that the learned potential OrbMol-v2 proposed, with harmonic thermal terms. Each is one reaction of free molecules in the gas, which was listed by rule, and the pair may react faster in another way. Against measurements on small molecules, ωB97M-V missed three of our five marks. Its reaction enthalpies are off by 7 kJ/mol on average (8%) in 27 cases with no transition metal, which passed, and by 20 (24%) in 14 with one, which missed. Its 16 rates of abstraction are off threefold on average, which passed. Its 12 other rates are off twentyfold, and their changes between like cases by 106%, which missed. The worst are its only two of transition metals: Ti(NMe2)4 with NH3 is ten million times too slow, for no known reason, and Fe(CO)4 with H2, which changes spin, 20,000 times too fast. Its 20 activation energies are off by 7 kJ/mol (42%), which missed. In that order CCSD(T), which lacks that Ti case, is off by 6%, 16%, elevenfold, eightfold and 21%. Four more cases have no calculated rate. Nearly all the rates are of silanes and germanes, and none is of Mo, W, Ru, Rh or Ir, nor of an exchange between centres, a silylation, an addition to an oxo or a transfer of O."], "members": [{"member": "Cu(Me-amd) + Al(CH3)3 → Cu(CH3) + Al(Me-amd)(CH3)2 (Me-amd is N,N'-dimethylacetamidinate, C4H9N2)", "note": "Its own record has doubts.", "ωB97M-V": -202.0, "PW6B95-D3(BJ)": -205.5, "PBE0-D3(BJ)": -211.4, "r²SCAN-D4": -240.2}, {"member": "Cu(Me-amd) + AlCl3 → CuCl + Al(Me-amd)Cl2 (Me-amd is N,N'-dimethylacetamidinate, C4H9N2)", "note": "Its own record has doubts.", "ωB97M-V": -229.5, "PW6B95-D3(BJ)": -236.9, "PBE0-D3(BJ)": -233.4, "r²SCAN-D4": -232.1}, {"member": "Cu(Me-amd) + AlH3 → CuH + AlH2(Me-amd) (Me-amd is N,N'-dimethylacetamidinate, C4H9N2)", "note": "Its own record has doubts.", "ωB97M-V": -222.2, "PW6B95-D3(BJ)": -225.5, "PBE0-D3(BJ)": -232.7, "r²SCAN-D4": -262.5}, {"member": "Cu(Me-amd) + BH3 → CuH + BH2N(C(CH3)(NCH3))(CH3) (Me-amd is N,N'-dimethylacetamidinate, C4H9N2)", "note": "Its own record has doubts.", "ωB97M-V": -221.9, "PW6B95-D3(BJ)": -227.1, "PBE0-D3(BJ)": -240.5, "r²SCAN-D4": -267.5}, {"member": "Cu(Me-amd) + N2H4 → Cu(NH2NH) + HMe-amd (Me-amd is N,N'-dimethylacetamidinate, C4H9N2)", "note": "Its own record has doubts.", "ωB97M-V": -76.5, "PW6B95-D3(BJ)": -70.6, "PBE0-D3(BJ)": -90.2, "r²SCAN-D4": -107.2}, {"member": "Cu(Me-amd) + Si2H6 → CuH + CH3NC(CH3)N(CH3)SiH2SiH3 (Me-amd is N,N'-dimethylacetamidinate, C4H9N2)", "note": "Its own record has doubts.", "ωB97M-V": -66.5, "PW6B95-D3(BJ)": -74.9, "PBE0-D3(BJ)": -84.5, "r²SCAN-D4": -104.8}, {"member": "Cu(Me-amd) + SiH3N(CH3)2 → Cu(N(CH3)2) + SiH3N(C(CH3)(NCH3))(CH3) (Me-amd is N,N'-dimethylacetamidinate, C4H9N2)", "note": "Its own record has doubts.", "ωB97M-V": -78.3, "PW6B95-D3(BJ)": -77.6, "PBE0-D3(BJ)": -85.3, "r²SCAN-D4": -100.5}, {"member": "Cu(Me-amd) + SiH4 → Cu(SiH3) + HMe-amd (Me-amd is N,N'-dimethylacetamidinate, C4H9N2)", "note": "Its own record has doubts.", "ωB97M-V": -8.9, "PW6B95-D3(BJ)": -15.5, "PBE0-D3(BJ)": -37.4, "r²SCAN-D4": -54.0}], "agreement": {"margin": 4.0, "all methods": {"on_each_member's_sign": {"agree": 8, "disagree": 0}, "on_each_pair's_order": {"agree": 21, "disagree": 6, "too_close_to_tell": 1}}, "PW6B95-D3(BJ) against ωB97M-V": {"on_each_member's_sign": {"agree": 8, "disagree": 0}, "on_each_pair's_order": {"agree": 24, "disagree": 1, "too_close_to_tell": 3}, "mean_difference": -3.48, "mean_absolute_difference_as_percent_of_the_mean_size": 3.7, "mean_absolute_difference_in_changes_between_members_as_percent_of_their_mean_size": 5.3}, "PBE0-D3(BJ) against ωB97M-V": {"on_each_member's_sign": {"agree": 8, "disagree": 0}, "on_each_pair's_order": {"agree": 23, "disagree": 1, "too_close_to_tell": 4}, "mean_difference": -13.7, "mean_absolute_difference_as_percent_of_the_mean_size": 9.9, "mean_absolute_difference_in_changes_between_members_as_percent_of_their_mean_size": 9.0}, "r²SCAN-D4 against ωB97M-V": {"on_each_member's_sign": {"agree": 8, "disagree": 0}, "on_each_pair's_order": {"agree": 21, "disagree": 4, "too_close_to_tell": 3}, "mean_difference": -32.9, "mean_absolute_difference_as_percent_of_the_mean_size": 23.8, "mean_absolute_difference_in_changes_between_members_as_percent_of_their_mean_size": 15.4}}}]}